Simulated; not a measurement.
{"formula": "Ca5Ge2P", "space_group": "I4/mcm", "property": "Bader charges", "method": {"name": "r²SCAN, with Bader's analysis of the density", "program": "our DFT code", "known_error": "In our tests on over 100 crystals, our DFT code's and VASP's mean charges of an element differed by 0.01 e in the median, and by about 0.3 e at most, in perchlorates, where our DFT code's match a calculation with all the electrons."}, "notes": ["A Bader charge is not an oxidation state: in a salt it's usually smaller, and in an alloy it also counts how the atoms share the space.", "Our own script averages the atoms' charges, and gives any maximum of the density on a bond between two like atoms of a non-metal or metalloid to those atoms.", "Electrons between the atoms, as in an electride, count as an atom's unless the density has a maximum there."], "caution": "The crystal's structure or ground state is in some doubt; see the notes after the results.", "structure": {"cell": {"a": 7.632, "c": 14.283}, "sites": [["Ca", "4c", 0, 0, 0], ["Ca", "16l", 0.1723, 0.6723, 0.1451], ["Ge", "8h", 0.3803, 0.8803, 0], ["P", "4a", 0, 0, 0.25]], "relaxed_in": "r²SCAN", "starting_structure": "a guess, made by putting other elements into a known structure and scaling its cell"}, "values": {"mean_charges_e": {"Ca": 1.31, "Ge": -1.95, "P": -2.24}, "mean_basin_volumes_Å3": {"Ca": 16.1, "Ge": 37.7, "P": 45.4}, "electrons_outside_the_atoms_per_formula_unit": 0.38}, "ground_state": {"method": "r²SCAN", "program": "our DFT code", "energy_above_hull_meV_per_atom": 52, "magnetic_order": "ferromagnetic", "kind_of_order_is_decided_in_this_method": false}, "notes_on_the_results": {"notes": ["The density has maxima away from the nuclei, whose 0.38 electrons per formula unit belong to no atom.", "The basins leave out 3% of the cell, where the density is under 0.001 electrons per bohr³ or belongs to no atom.", "The remaining notes are on the crystal's structure and ground state.", "The magnetic order is undecided, since a rougher run with opposed spins, which are slight within the atomic spheres, ended near or below parallel spins and wasn't followed up. DFT often gives a metal weak moments that the real one lacks, so this one's may not be real."]}, "run_times": {"this_property": ["Our DFT code, r²SCAN single point with Bader charges (16 atoms, 245 k-points, spin-polarised): 34 s on 16 vCPUs (AMD EPYC)."]}}